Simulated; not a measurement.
{"series": "Adsorption of HNMe2 on NHx-ended nitrides, beyond DFT", "what_changes": "the nitride", "about": "These values are gathered from the members' own records, and the series may have further members that aren't given here. A pair of members is compared in the methods that have both. The methods disagree on it if two put it in opposite orders, each by more than any stated margin, and it's otherwise too close to tell if one is within that margin. Signs are counted likewise. A percentage is null where the mean size is within the margin. Agreement between methods doesn't show that they're right.", "quantities": [{"quantity": "adsorption energy, in eV", "methods_and_checks": ["Plane-wave PAW DFT, with one adsorbate in a periodic slab's cell. A learned potential proposed the poses, r²SCAN+rVV10 relaxed the best, and the other functionals took its lowest structure, which they relaxed again on metals and left as it was elsewhere, so another form may be lower in them. Each value is for the lowest structure found in which the adsorbate stays whole, counted from the clean slab and the free adsorbate, and is negative for binding. A member that reacted in every start, or in effect in its lowest structure, is missing. Reactions weren't searched for and no barrier was calculated, so a member with no remark on a lower product may be only metastable too. Members can also differ in their cell, as each one's coverage shows, and unlike surfaces in their slab's thickness and in how fully they're ended. The methods beyond DFT are single points on r²SCAN+rVV10's structures. The RPA takes the whole slab and PBEsol's orbitals, and rSE adds renormalised single excitations. A CCSD(T)-corrected value is RPA+rSE's on the slab, or failing that r²SCAN+rVV10's, plus CCSD(T)'s difference from it on a capped cluster."], "members": [{"member": "β-Si₃N₄(0001) with 6.0 NH₂ and 6.0 NH per nm²", "note": "0.7 per nm²; hydrogen-bonded; in r²SCAN+rVV10 its class is unchecked against measurements; in CCSD(T) its class is unchecked against measurements", "CCSD(T)-corrected": -0.34, "RPA+rSE": -0.37, "RPA": -0.27, "r²SCAN+rVV10": -0.41, "rev-vdW-DF2": -0.35, "RPBE-D3": -0.43, "HSE06-D3": -0.41, "ωB97M-V": -0.41}, {"member": "TiN(111), with a full layer of NH in the places of the next N", "note": "1.1 per nm²; no bond to the surface; in r²SCAN+rVV10 its class is unchecked against measurements; in RPA its class is unchecked against measurements", "RPA": -0.32, "r²SCAN+rVV10": -0.43, "rev-vdW-DF2": -0.36, "vdW-DF2": -0.35}], "agreement": {"margin": 0.05, "all methods": {"on_each_member's_sign": {"agree": 2, "disagree": 0}, "on_each_pair's_order": {"agree": 0, "disagree": 0, "too_close_to_tell": 1}}, "r²SCAN+rVV10 against RPA": {"on_each_member's_sign": {"agree": 2, "disagree": 0}, "on_each_pair's_order": {"agree": 0, "disagree": 0, "too_close_to_tell": 1}, "mean_difference": -0.125, "mean_absolute_difference_as_percent_of_the_mean_size": 42.4, "mean_absolute_difference_in_changes_between_members_as_percent_of_their_mean_size": null}, "rev-vdW-DF2 against RPA": {"on_each_member's_sign": {"agree": 2, "disagree": 0}, "on_each_pair's_order": {"agree": 0, "disagree": 0, "too_close_to_tell": 1}, "mean_difference": -0.06, "mean_absolute_difference_as_percent_of_the_mean_size": 20.3, "mean_absolute_difference_in_changes_between_members_as_percent_of_their_mean_size": null}}}]}